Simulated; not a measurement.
{"property": "segregation of a dopant, solute or vacancy to a planar fault", "host": "TaSi2", "host_structure": "C40", "fault": "stacking fault on (0 0 0 1), with a shift of 1/6[2 -1 -1 0]", "guest": "Sn on a site of Si", "series": ["Guests on sites of Si at the stacking fault on (0 0 0 1), with a shift of 1/6[2 -1 -1 0] in C40 TaSi2"], "definition": "A segregation energy is that of the cell with the guest at a site, less that with it at the reference, 12.1 Å from the fault's middle. A negative one means that the fault binds the guest.", "method": "r²SCAN, with plane waves and PAW, in a fixed periodic cell of 144 sites, in which the faults lie 26 Å apart and the guest 9.6 Å from its images. The learned potential PET-MAD, which knows no charge, relaxed 15 starts, with the guest or its neighbours pushed off each site. r²SCAN relaxed every atom, from each ideal site, keeping each start's symmetry. The plane waves faded out smoothly about a cutoff of 330 eV, with Gaussian smearing of 0.2 eV, and energies are taken to zero width. It was relaxed on 3×3×1 k-points, and its energy is on 8×8×2. The DFT code's search for lower electronic states ran on each final structure, on the coarser mesh, and included magnetic ones. PBEsol and RPBE repeated the main sites as single points on r²SCAN's structures, at 300 and 300 eV. The structures were scaled by 0.998 for PBEsol and 1.011 for RPBE, which brings the pure host to that functional's own volume. There is no spin–orbit coupling, and no vibration or temperature. Neighbours are listed out to 3.11 Å, or to 1.22 times the nearest one's distance if that is more.", "known_errors": "These segregation energies haven't been checked against measurements. Wider or longer cells, or denser k-meshes, moved the energies of ten substitutional solutes in nonmagnetic elemental metals by 0.005 eV (5%) on average, and at most by 0.02. Larger cells weren't tried in compounds. A search with three times the starts and no symmetry changed one of 13 cases drawn at random, none of them an interstitial, by over 0.01 eV. That was Ni in TiN, by 0.06, which can leave its site in several directions. A metal's expansion is an estimate, corrected by the finer mesh's stress and a guessed stiffness, and can differ by 0.05 Å from its relaxed structure's.", "segregation_energy_on_the_site_nearest_the_fault's_middle_eV": {"r2SCAN": -0.147, "PBEsol": -0.134, "RPBE": -0.14}, "agreement": "The methods agree on the sign. They span 0.013, or 9% of their mean size.", "lowest_site_near_the_fault": {"height_ang": 1.13, "segregation_energy_eV": {"r2SCAN": -0.333, "PBEsol": -0.295, "RPBE": -0.317}}, "sites": [{"height_ang": -1.11, "segregation_energy_eV": {"r2SCAN": -0.147, "PBEsol": -0.134, "RPBE": -0.14}, "r2SCAN": {"without_the_guest": {"neighbours_ang": "2 Si at 2.553, 1 Si at 2.600, 1 Ta at 2.623, 1 Ta at 2.635, 1 Ta at 2.698, 1 Ta at 2.718, 1 Si at 2.848, 1 Ta at 2.861, 1 Si at 2.885", "bader_charge_e": -0.46}, "neighbours_ang": "1 Si at 2.684, 1 Si at 2.694, 1 Si at 2.703, 1 Ta at 2.718, 1 Ta at 2.724, 2 Ta at 2.795, 1 Si at 2.871, 1 Ta at 2.875, 1 Si at 2.887, 2 Si at 3.242", "move_off_the_site_ang": 0.04, "bader_charge_e": -0.11, "segregation_on_the_coarser_mesh_eV": -0.142}}, {"height_ang": 1.13, "segregation_energy_eV": {"r2SCAN": -0.333, "PBEsol": -0.295, "RPBE": -0.317}, "r2SCAN": {"without_the_guest": {"neighbours_ang": "2 Si at 2.601, 1 Ta at 2.662, 1 Ta at 2.677, 1 Si at 2.707, 2 Ta at 2.745, 2 Si at 2.784, 1 Ta at 2.783", "bader_charge_e": -0.48}, "neighbours_ang": "2 Si at 2.698, 1 Ta at 2.757, 1 Ta at 2.771, 1 Ta at 2.777, 1 Si at 2.790, 1 Ta at 2.837, 2 Si at 2.842, 1 Ta at 2.861, 2 Si at 3.224", "move_off_the_site_ang": 0.03, "bader_charge_e": -0.14, "segregation_on_the_coarser_mesh_eV": -0.331}}, {"height_ang": -3.31, "segregation_energy_eV": {"r2SCAN": 0.062}, "r2SCAN": {"without_the_guest": {"neighbours_ang": "1 Si at 2.538, 1 Si at 2.553, 1 Si at 2.574, 1 Ta at 2.582, 1 Ta at 2.606, 2 Ta at 2.713, 1 Ta at 2.849, 1 Si at 2.850, 1 Si at 2.858", "bader_charge_e": -0.48}, "neighbours_ang": "1 Si at 2.661, 1 Si at 2.677, 1 Ta at 2.682, 1 Ta at 2.700, 1 Si at 2.722, 2 Ta at 2.793, 2 Si at 2.867, 1 Ta at 2.865, 1 Si at 3.168, 1 Si at 3.224", "move_off_the_site_ang": 0.04, "bader_charge_e": -0.15, "segregation_on_the_coarser_mesh_eV": 0.061}}, {"height_ang": -12.06, "segregation_energy_eV": {"r2SCAN": 0.001}, "r2SCAN": {"without_the_guest": {"neighbours_ang": "2 Si at 2.549, 2 Ta at 2.604, 1 Si at 2.622, 2 Ta at 2.724, 1 Ta at 2.825, 2 Si at 2.828", "bader_charge_e": -0.47}, "neighbours_ang": "2 Si at 2.671, 2 Ta at 2.701, 1 Si at 2.751, 2 Ta at 2.800, 2 Si at 2.849, 1 Ta at 2.852, 2 Si at 3.179", "move_off_the_site_ang": 0.04, "bader_charge_e": -0.14, "segregation_on_the_coarser_mesh_eV": 0.0}}, {"height_ang": 12.11, "role": "the reference", "stands_at_eV": 0.0, "r2SCAN": {"without_the_guest": {"neighbours_ang": "2 Si at 2.550, 2 Ta at 2.604, 1 Si at 2.623, 2 Ta at 2.724, 1 Ta at 2.825, 2 Si at 2.827", "bader_charge_e": -0.47}, "neighbours_ang": "2 Si at 2.671, 2 Ta at 2.700, 1 Si at 2.752, 2 Ta at 2.800, 2 Si at 2.849, 1 Ta at 2.851, 2 Si at 3.180", "move_off_the_site_ang": 0.04, "bader_charge_e": -0.14}}], "change_in_the_fault's_energy_for_each_percent_of_those_sites_mJ_per_m2": {"about": "It's an estimate for dilute guests spread at random, with no segregation. One part sums the energies on the 3 atomic planes of Si nearest the fault, and is uncertain by about 0.2, from the reference alone. The other is from the fault's own stress, as each per cent changes the lattice by +0.142%, taken as alike along all axes.", "r2SCAN": 0.7, "its_parts": {"from_the_sites": -6.8, "from_the_lattice": 7.5}}, "relaxation_volume_at_the_reference_from_the_cell's_pressure_r2SCAN_ang3": 9.2, "clean_fault_r2SCAN": {"energy_mJ_per_m2": 368, "expansion_along_the_normal_ang": 0.12, "volume_for_each_site_ang3": 14.46}, "perfect_crystal_r2SCAN": {"space_group": "P6_222 (180)", "unstrained_cell_to_which_the_indices_refer": {"a_ang": 4.776, "b_ang": 4.776, "c_ang": 6.558, "alpha": 90.0, "beta": 90.0, "gamma": 120.0}, "bulk_modulus_at_fixed_shape_and_sites_GPa": 196}, "structures_r2SCAN": {"about": "The atoms are those nearest the guest, in Å from it, with z along the fault's normal.", "cell_ang": [[9.552, 0.0, 0.0], [-4.776, 8.273, 0.0], [-1.194, 2.068, 26.35]], "at_a_height_of_-1.11_ang": ["Sn 0.000 0.000 0.000", "Si -1.264 -0.579 -2.297", "Si 1.241 -0.642 2.303", "Si 0.013 -2.703 -0.012", "Ta 1.229 0.779 -2.296", "Ta -1.236 0.767 2.304", "Ta -2.438 -1.361 -0.076", "Ta 2.438 -1.369 -0.058", "Si -2.408 1.563 0.007", "Ta -0.004 2.875 -0.067", "Si 2.426 1.564 -0.039", "Si -1.199 -2.028 2.227", "Si -1.193 2.036 -2.223", "Si 1.203 -2.090 -2.224", "Si 1.189 2.103 2.231", "Ta -1.197 -3.387 -2.221", "Ta 1.190 -3.394 2.225", "Si 3.583 -0.537 -2.228", "Si -3.589 -0.607 2.232", "Ta 3.579 0.751 2.213", "Ta -3.582 0.751 -2.212", "Si -1.204 3.535 2.238", "Si 1.196 3.598 -2.233", "Si -0.023 -0.018 4.472", "Ta 0.003 -1.320 -4.417", "Si -0.072 1.411 -4.425", "Si 3.586 -2.039 2.244"], "at_the_reference": ["Sn 0.000 0.000 0.000", "Si -0.044 1.404 2.271", "Si -1.238 -0.663 -2.273", "Ta 1.259 0.710 -2.281", "Ta 0.015 -1.445 2.282", "Si -2.383 1.377 0.000", "Ta -2.418 -1.411 -0.007", "Ta 0.013 2.800 0.006", "Si 0.091 -2.847 0.027", "Si 2.511 1.346 -0.027", "Ta 2.469 -1.425 0.000", "Si -2.306 0.013 2.189", "Si -1.163 1.991 -2.191", "Si 2.467 0.011 2.192", "Si 1.224 -2.142 -2.194", "Ta -3.558 0.681 -2.204", "Ta -2.369 2.741 2.206", "Ta -1.168 -3.456 -2.191", "Ta 2.408 2.740 2.193", "Si 2.349 -2.811 2.207", "Si 3.609 -0.629 -2.208", "Si -2.427 -2.810 2.196", "Si 1.220 3.508 -2.197", "Si -1.180 -0.630 4.401", "Si -0.041 1.335 -4.405", "Ta 1.218 0.667 4.394", "Ta 0.032 -1.389 -4.395", "Si 0.085 4.168 2.204"]}, "run_times": ["r²SCAN relaxation of the perfect crystal, in the DFT code (9 atoms): 55 s on 8 vCPUs (AMD EPYC).", "a search of a boundary's structures on the learned potential PET-MAD (36 atoms): 29 s on 16 vCPUs (AMD EPYC).", "r²SCAN relaxation of a fault, with single points of it and of the perfect crystal, in the DFT code (36 atoms): 494 s on 16 vCPUs (AMD EPYC).", "a search of a guest's sites and forms on the learned potential PET-MAD (144 atoms): 32 s on 16 vCPUs (Intel Xeon).", "r²SCAN runs of the wide cell without a guest, in the DFT code, 2 runs (144 atoms): 688 to 1,024 s each on 16 vCPUs (Intel Xeon).", "r²SCAN relaxation and single point of a guest at one site, in the DFT code, 5 runs (144 atoms): 951 to 1,847 s each on 16 vCPUs (AMD EPYC, AMD EPYC 9755, Intel Xeon, Intel Xeon 6975P-C).", "PBEsol search for the perfect crystal's volume, in the DFT code (9 atoms): 19 s on 8 vCPUs (AMD EPYC).", "PBEsol single points on r²SCAN's structures, in the DFT code, 3 runs (144 atoms): 922 to 1,053 s each on 16 vCPUs (AMD EPYC 9755).", "RPBE search for the perfect crystal's volume, in the DFT code (9 atoms): 19 s on 8 vCPUs (AMD EPYC).", "RPBE single points on r²SCAN's structures, in the DFT code, 3 runs (144 atoms): 865 to 1,026 s each on 16 vCPUs (AMD EPYC 9755)."]}